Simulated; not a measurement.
{"formula": "Ni5IrTe12", "space_group": "C2/m", "property": "plasma frequency and Fermi velocity", "method": {"name": "r²SCAN+rVV10", "program": "The DFT code and BoltzTraP2 26.3.1", "known_error": "In our tests on 28 metals, its plasma frequencies missed the measured ones by 13% in the median and were mostly too high, most of all in the magnets Fe and FeSn, at 1.7 and 2.6 times the measured."}, "notes": ["BoltzTraP2 interpolated the bands from 7911 irreducible k-points. The sums over the Fermi surface are at 300 K, without spin–orbit coupling. The plasma frequency is Drude's, unscreened. All electrons are taken to have one mean free path λ, which isn't calculated. Correlations that make electrons heavier are left out."], "values": {"plasma_frequency_eV": 2.62, "rms_fermi_velocity_1e5_m_per_s": 3.56, "resistivity_times_mean_free_path_1e-16_ohm_m2": 29.4, "lowest_plasma_frequency_eV": 2.12, "highest_plasma_frequency_eV": 2.9, "resistivity_times_mean_free_path_along_best_axis_1e-16_ohm_m2": 25.3, "resistivity_times_mean_free_path_along_worst_axis_1e-16_ohm_m2": 39.6}, "structure": {"cell": {"a": 6.648, "b": 11.532, "c": 11.405, "beta": 101.33}, "sites": [["Ni", "2a", 0, 0, 0], ["Ni", "4g", 0, 0.333, 0], ["Ni", "4h", 0, 0.1668, 0.5], ["Ir", "2d", 0, 0.5, 0.5], ["Te", "4i", 0.116, 0, 0.3817], ["Te", "4i", 0.2957, 0, 0.8841], ["Te", "8j", 0.1313, 0.328, 0.3815], ["Te", "8j", 0.2064, 0.1663, 0.1173]], "relaxed_in": "r²SCAN+rVV10", "starting_structure": "a guess, made by putting other elements into a known structure and scaling its cell"}, "ground_state": {"method": "r²SCAN+rVV10", "program": "dft", "energy_above_hull_meV_per_atom": 11, "magnetic_order": "none"}, "notes_on_the_results": {"notes": ["The plasma frequency is 2.90 eV at 3° from a, 2.78 along b and 2.12 at 3° from the normal to the ab plane, with a root mean square of 2.62. On their own k-mesh, these sums have 0.50 states per eV and atom at the Fermi level.", "The resistivity times λ is 25.3 × 10⁻¹⁶ Ω m² at 5° from a, 26.9 along b and 39.6 at 5° from the normal to the ab plane, with a harmonic mean of 29.4."]}, "run_times": {"this_property": ["r²SCAN+rVV10 single point with band energies, 25 runs (18 atoms, 120 k-points): from 42 s (bands at 144 k-points) to 3.2 min (bands at 529 k-points) on 16 vCPUs, summing to 45 min.", "BoltzTraP2, band interpolation and Boltzmann transport, 5 runs (18 atoms, 10 bands): from 4 s (60 irreducible k-points) to 58 s (2,842 irreducible k-points) on 4 vCPUs (AMD EPYC), summing to 78 s.", "BoltzTraP2, band interpolation and Boltzmann transport (18 atoms, 10 bands, 7,911 irreducible k-points): 2.5 min on 32 vCPUs (AMD EPYC).", "Together these used 13 vCPU-hours."]}}